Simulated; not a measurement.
{"formula": "Sc6Ag5Al", "space_group": "Cmmm", "property": "plasma frequency and Fermi velocity", "method": {"name": "r²SCAN", "program": "The DFT code and BoltzTraP2 26.3.1", "known_error": "In our tests on 28 metals, its plasma frequencies missed the measured ones by 13% in the median and were mostly too high, most of all in the magnets Fe and FeSn, at 1.7 and 2.6 times the measured."}, "notes": ["BoltzTraP2 interpolated the bands from 2620 irreducible k-points. The sums over the Fermi surface are at 300 K, without spin–orbit coupling. The plasma frequency is Drude's, unscreened. All electrons are taken to have one mean free path λ, which isn't calculated. Correlations that make electrons heavier are left out."], "structure": {"cell": {"a": 4.818, "b": 14.49, "c": 6.843}, "sites": [["Sc", "4k", 0, 0, 0.2466], ["Sc", "8n", 0, 0.3325, 0.2514], ["Ag", "2b", 0.5, 0, 0], ["Ag", "4i", 0, 0.1684, 0], ["Ag", "4j", 0, 0.1586, 0.5], ["Al", "2c", 0.5, 0, 0.5]], "relaxed_in": "r²SCAN", "starting_structure": "a guess, made by putting other elements into a known structure and scaling its cell"}, "values": {"plasma_frequency_eV": 3.39, "rms_fermi_velocity_1e5_m_per_s": 3.58, "resistivity_times_mean_free_path_1e-16_ohm_m2": 16.4, "lowest_plasma_frequency_eV": 3.15, "highest_plasma_frequency_eV": 3.53, "resistivity_times_mean_free_path_along_best_axis_1e-16_ohm_m2": 15.1, "resistivity_times_mean_free_path_along_worst_axis_1e-16_ohm_m2": 18.3}, "ground_state": {"method": "r²SCAN", "program": "dft", "energy_above_hull_meV_per_atom": 0, "magnetic_order": "none"}, "notes_on_the_results": {"notes": ["The plasma frequency is 3.53 eV along c, 3.46 along a and 3.15 along b, with a root mean square of 3.39. On their own k-mesh, these sums have 0.68 states per eV and atom at the Fermi level.", "The resistivity times λ is 15.1 × 10⁻¹⁶ Ω m² along a, 16.2 along c and 18.3 along b, with a harmonic mean of 16.4."]}, "run_times": {"this_property": ["r²SCAN single point with band energies, 11 runs (12 atoms, 192 k-points): from 10 s (bands at 70 k-points) to 84 s (bands at 873 k-points) on 16 vCPUs, summing to 5.6 min.", "BoltzTraP2, band interpolation and Boltzmann transport, 5 runs (12 atoms, 10 bands): from 3 s (70 irreducible k-points) to 39 s (2,620 irreducible k-points) on 4 vCPUs (AMD EPYC), summing to 58 s.", "Together these used 93 vCPU-minutes."]}}